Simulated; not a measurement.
{"formula": "BeP2", "space_group": "P2_1/c", "property": "lattice thermal conductivity", "of": {"temperature_K": 600}, "method": {"name": "the phonons' Boltzmann equation with three-phonon, four-phonon and isotope scattering, and wave-like tunnelling between branches, on forces from r²SCAN", "program": "The DFT code, phono3py 4.13 and FourPhonon 1.3, with our own scripts for the force constants", "known_error": "In our test of r²SCAN near 300 K on 44 crystals that are bonded in three dimensions, it lay typically 13% above single crystals' measured values and 50% above polycrystals', and one in ten was off by a factor of 2."}, "notes": ["The conductivity is a mean over directions, for the perfect lattice as it is at 0 K, whether or not that survives to this temperature.", "The force constants were fitted to the forces in 70 randomly displaced supercells, with Born charges found by perturbation theory with r²SCAN.", "The strongest bonds set the cubic forces' share, which says little of a loosely held atom.", "The carriers' medians are weighted by the heat that each mode carries, and that of the free path needn't be the product of the other two. These medians follow whichever modes still carry the heat, so more scattering can raise them.", "Branches are counted from the lowest at each wavevector.", "The phonons' mesh has 245 wavevectors, and a listed mode's share of the heat is that of all its equivalent wavevectors together. The modes nearest Γ also stand for the longer waves that the mesh misses, so their shares, and those of the lowest frequencies, depend on the mesh.", "Tunnelling between branches is in the conductivity, and is left out of the shares of the heat and of the medians.", "The grains' walls are taken to scatter every phonon. The values by axis within one grain have the bulk crystal's tunnelling.", "An element's sites are numbered in the order in which the structure lists them.", "Wavevectors q are in the reciprocal axes of the conventional cell.", "The remaining notes are on the crystal's structure and ground state.", "The gap in r²SCAN is typically 20 to 30% too narrow, by our tests."], "values": {"conductivity_W_per_m_K": 33, "conductivity_by_axis_W_per_m_K": {"a": 26, "b": 32, "c": 42}, "isotopically_pure_conductivity_W_per_m_K": 33, "conductivity_in_100_nm_grains_W_per_m_K": 13, "conductivity_by_axis_within_one_100_nm_grain_W_per_m_K": {"a": 9.2, "b": 12, "c": 18}, "frequency_below_which_heat_is_carried_in_100_nm_grains_cm-1": {"50%": 127, "90%": 239}, "percent_of_heat_by_the_lowest_three_branches_in_100_nm_grains": 57, "lattice_thermal_diffusivity_mm2_per_s": 14, "isochoric_heat_capacity_MJ_per_m3_K": 2.34, "heat_carriers": {"median_free_path_nm": 180, "median_speed_km_per_s": 4.6, "median_lifetime_ps": 35, "percent_of_heat_capacity_that_carries_half_the_heat": 0.9}, "frequency_below_which_heat_is_carried_cm-1": {"50%": 92, "90%": 181}, "percent_of_heat_by_frequency_cm-1": {"0 to 50": 13, "50 to 75": 19, "75 to 100": 24, "100 to 125": 15, "125 to 150": 12, "150 to 175": 6, "175 to 200": 3, "200 to 225": 2, "225 to 250": 2, "over 250": 4}, "percent_of_heat_by_branch": {"1": 33, "2": 24, "3": 22, "4": 4, "5": 1, "6": 1, "7 to 72": 15}, "modes_that_carry_the_most_heat": [{"branch": 1, "at": "q = (0, 1/7, 0)", "equivalent_wavevectors": 2, "frequency_cm-1": 32, "speed_km_per_s": 4.6, "lifetime_ps": 370, "percent_of_heat": 3.5}, {"branch": 3, "at": "q = (0, 1/7, 1/7)", "equivalent_wavevectors": 4, "frequency_cm-1": 79, "speed_km_per_s": 7.8, "lifetime_ps": 62, "percent_of_heat": 3.0}, {"branch": 1, "at": "q = (0, 0, 1/7)", "equivalent_wavevectors": 2, "frequency_cm-1": 32, "speed_km_per_s": 4.6, "lifetime_ps": 310, "percent_of_heat": 2.9}, {"branch": 3, "at": "q = (1/5, 0, 0)", "equivalent_wavevectors": 2, "frequency_cm-1": 67, "speed_km_per_s": 7.9, "lifetime_ps": 63, "percent_of_heat": 2.2}, {"branch": 3, "at": "q = (0, 0, 1/7)", "equivalent_wavevectors": 2, "frequency_cm-1": 61, "speed_km_per_s": 8.7, "lifetime_ps": 65, "percent_of_heat": 2.1}, {"branch": 1, "at": "q = (1/5, 1/7, 0)", "equivalent_wavevectors": 4, "frequency_cm-1": 52, "speed_km_per_s": 4.7, "lifetime_ps": 110, "percent_of_heat": 2.1}, {"branch": 2, "at": "q = (0, 1/7, 0)", "equivalent_wavevectors": 2, "frequency_cm-1": 39, "speed_km_per_s": 5.5, "lifetime_ps": 140, "percent_of_heat": 1.8}, {"branch": 3, "at": "q = (0, 1/7, 0)", "equivalent_wavevectors": 2, "frequency_cm-1": 59, "speed_km_per_s": 8.2, "lifetime_ps": 60, "percent_of_heat": 1.8}], "heat_capacity_weighted_anharmonic_linewidth_percent_of_frequency": 0.74, "cubic_forces_at_classical_thermal_displacements_percent_of_harmonic": 19, "four_phonon_percent_of_heat_carrying_phonons_scattering": 9, "tunnelling_percent_of_conductivity": 1}, "structure": {"cell": {"a": 8.202, "b": 6.884, "c": 7.078, "beta": 102.45}, "sites": [["Be", "4e", 0.0906, 0.2495, 0.3974], ["Be", "4e", 0.3876, 0.5944, 0.2224], ["P", "4e", 0.057, 0.7464, 0.8894], ["P", "4e", 0.2367, 0.5129, 0.4303], ["P", "4e", 0.24, 0.5105, 0.9386], ["P", "4e", 0.3889, 0.5808, 0.7213]], "relaxed_in": "r²SCAN", "starting_structure": "a guess, made by putting other elements into another crystal's structure, and relaxing or resizing it with learned potentials"}, "ground_state": {"method": "r²SCAN", "program": "dft", "energy_above_hull_meV_per_atom": 0, "magnetic_order": "none"}, "notes_on_the_results": {"notes": ["The conductivity would be 11% higher without four-phonon scattering, and 1% lower in the relaxation-time approximation.", "Our own correction for the longest sound waves, which phono3py's mesh samples poorly, gives 15% of the conductivity.", "By the fitted force constants, the lowest optical mode at Γ is 136 cm⁻¹, with 96% of its kinetic energy on P (30% on P1 and 30% on P3); and the lowest mode of the waves that double the cell, at q = (1/2, 0, 0), is 92 cm⁻¹, moving the atoms mostly along b, with 90% of its kinetic energy on P (31% on P1 and 27% on P3).", "A separate calculation of its harmonic spectrum, by frozen waves, found no imaginary mode at its own wavevectors."]}, "run_times": {"this_property": ["Drawing of randomly displaced supercells: 3 s on 4 vCPUs (AMD EPYC).", "r²SCAN single point, 74 runs: from 7 s (96 atoms, 4 k-points) to 53 s (120 atoms, 12 k-points) on 16 vCPUs, summing to 19 min.", "r²SCAN DFPT permittivity and Born charges with their ground state (24 atoms, 60 k-points, 280-point k-mesh for the density and further k-points of its own for the field's response): 2.9 min on 16 vCPUs (AMD EPYC).", "phono3py and FourPhonon, phonon Boltzmann transport with three-phonon scattering and randomly sampled four-phonon processes, after a fit of force constants to given forces (24 atoms, 245 three-phonon q-points): 7.8 min on 16 vCPUs (AMD EPYC).", "Together these used 7.9 vCPU-hours."]}}